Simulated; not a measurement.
{"material": "I4₁/amd HfSiO₄(110) on Fm-3m CaTe(100)", "family": "junctions of semiconductors and insulators", "design": {"substrate": "CaTe", "film": "HfSiO4", "fit": 1}, "method": "One abrupt interface between two stoichiometric slabs in vacuum, at 0 K, with the film strained to the substrate. Indices are on the axes of each space group's standard setting. Each crystal was relaxed beforehand in r²SCAN+rVV10 in VASP. The learned potential PET-MAD ranked its faces and endings, and with D3 chose the arrangement, and but for magnetic metals and some other magnets set the film's thinning and inner displacements and each slab's far face, which DFT holds as they are. r²SCAN+rVV10 in our DFT code (PAW, 480 eV, dipole correction) relaxed up to 6 Å on each side of the interface, and the same atoms of each slab alone, for up to three pairs of endings. The values are those of the pair with the highest work of separation less the cost of its two cuts, which is the potential's less what the bare slabs gain in DFT. Band edges are those of the unstrained bulk crystals in HSE06, plus any spin–orbit shift from r²SCAN in VASP, lined up by the atoms' potentials in each slab's middle, and followed to the interface along any field there.", "check_against_measurements": {"summary": "The valence offsets were compared with published measurements on 103 pairs, whatever face was measured, and the conduction offsets on 40, many of them derived from measured gaps. They were 0.91 and 0.93 eV off (root mean square). Half of the valence offsets were within 0.38 eV, but 19 missed by over 1 eV, and the worst by 3.9 eV. Sorted afterwards, those with a face that is said to be made neutral by a partly filled plane, or with a warning of a field, did no better than predicting no change, and those with a gap of over 6 eV were about 1.2 eV off. The work and the dipole are unchecked. About a fifth of the library was added after this comparison: most of its magnets, ordered alloys and semimetals, every crystal of over 24 atoms, and those with Pr, Nd or a noble gas.", "properties": {"valence offset": {"bar": "missed, with a mean error in a change of 0.92 eV, against a bar of 0.35 and 1.76 for predicting no change", "least_change_taken_as_resolved": "0.95 eV"}, "conduction offset": {"bar": "missed, with a mean error in a change of 0.70 eV, against a bar of 0.35 and 1.42 for predicting no change", "least_change_taken_as_resolved": "0.95 eV"}}}, "known_limit": "Our DFT code often warns that a k-mesh, which is shifted off Γ, lacks the crystal's symmetry. For 107 bulk crystals with that warning, the HSE06 gaps were within 0.1 eV of VASP's. Its effect on the slabs is untested.", "warnings": ["Nothing tests how far the two crystals would react in time, or whether this interface could be grown. Other faces, endings or oxygen contents can give very different values."], "substrate": {"formula": "CaTe", "space_group": "Fm-3m", "lattice_lengths_A": [6.36, 6.36, 6.36], "face": "(100)", "cells_in_the_ending": 1, "outer_planes_before_relaxing": "CaTe, CaTe at 3.2 Å", "on_the_relaxed_bare_face": "each element's outermost atom lies at a depth of 0.0 Å for Te and 0.2 Å for Ca", "hse06_gap_eV": 2.02, "r2scan_rvv10_gap_without_spin_orbit_coupling_eV": 1.9, "spin_orbit_coupling_included": true, "bare_ionisation_energy_eV": 4.66, "bare_electron_affinity_eV": 2.64}, "film": {"formula": "HfSiO4", "space_group": "I4_1/amd", "lattice_lengths_A": [6.557, 6.557, 5.963], "face": "(110)", "cells_in_the_ending": 1, "outer_planes_before_relaxing": "O₂, HfSi at 0.9 Å, O₂ at 1.7 Å, O₂ at 2.3 Å", "on_the_relaxed_bare_face": "each element's outermost atom lies at a depth of 0.0 Å for O, 0.8 Å for Si and 1.0 Å for Hf", "note": "The lattice lengths are the unstrained crystal's, and the bare levels the strained film's.", "hse06_gap_eV": 7.29, "r2scan_rvv10_gap_without_spin_orbit_coupling_eV": 6.06, "spin_orbit_coupling_included": true, "bare_ionisation_energy_eV": 9.41, "bare_electron_affinity_eV": 2.12}, "fit": "3 cells of HfSiO₄(110) on 4 of CaTe(100), with [1-10] along [011], in 80.9 Å² and 192 atoms; the film is strained by +0.6% and −3.0% in the plane and +1.8% along its normal", "values": {"valence_offset_eV": -4.51, "conduction_offset_eV": 0.75, "work_of_separation_J_per_m2": 0.51, "shortest_distance_across_A": 2.42, "interface_dipole_eV": 0.23, "alignment": "straddling (type I), with the lower conduction edge in CaTe and the higher valence edge in CaTe"}, "standard_errors": {}, "definitions": {"valence_offset_eV": "The film's valence edge less the substrate's.", "conduction_offset_eV": "The film's conduction edge less the substrate's.", "work_of_separation_J_per_m2": "The energy to part the interface into two relaxed slabs, with the film still strained.", "shortest_distance_across_A": "The shortest distance between an atom of the substrate and one of the film.", "interface_dipole_eV": "How far joining raises the film's levels against the substrate's, from where a common vacuum level puts them."}, "search": ["the learned potential PET-MAD, with D3's dispersion, relaxed 32 placings, and has a work of separation of 0.62 J/m² for this one", "CaTe ends, before relaxing and in one cell of its face, in CaTe, CaTe at 3.2 Å", "HfSiO₄ ends, before relaxing and in one cell of its face, in O₂, HfSi at 0.9 Å, O₂ at 1.7 Å, O₂ at 2.3 Å"], "other_endings": [], "bonding": "shortest distance across 2.42 Å (O–Ca, the film's atom first); contacts within 1.17 times their covalent radii and 0.7 Å of both atoms' shortest: O–Ca 4.9 per nm² at 2.42–2.53 Å", "structure": {"cell_A": [[-8.994, 0.0, 0.0], [-4.497, -8.994, 0.0], [0.0, 0.0, 50.4]], "symbols": "Ca Te Ca Te Ca Te Ca Te Ca Te Ca Te Ca Te Ca Te Ca Te Ca Te Ca Te Ca Te Ca Te Ca Te Ca Te Ca Te Ca Te Ca Te Ca Te Ca Te Ca Te Ca Te Ca Te Ca Te O O Hf Si O O O O Hf Si O O O O Hf Si O O O O Hf Si O O O O Hf Si O O O O Hf Si O O O O Hf Si O O O O Hf Si O O O O Hf Si O O O O Hf Si O O O O Hf Si O O O O Hf Si O O O O Hf Si O O O O Hf Si O O O O Hf Si O O O O Hf Si O O O O Hf Si O O O O Hf Si O O O O Hf Si O O O O Hf Si O O O O Hf Si O O O O Hf Si O O O O Hf Si O O O O Hf Si O O", "substrate_atoms": 48, "positions_from_the_learned_potential_A": [[-6.74, -2.25, 6.94], [-8.99, -4.5, 6.77], [-8.99, -4.49, 9.98], [-6.74, -2.25, 10.03], [-6.75, -2.25, 13.18], [-8.99, -4.5, 13.18], [-8.99, -4.5, 16.36], [-6.75, -2.25, 16.36], [-6.74, -2.24, 19.65], [-8.94, -4.52, 19.51], [-8.93, -4.61, 22.69], [-6.74, -2.24, 22.95], [-2.24, -2.25, 6.94], [-4.49, -4.5, 6.77], [-4.49, -4.49, 9.98], [-2.25, -2.25, 10.03], [-2.25, -2.25, 13.18], [-4.5, -4.5, 13.18], [-4.5, -4.5, 16.36], [-2.25, -2.25, 16.36], [-2.24, -2.25, 19.5], [-4.54, -4.48, 19.5], [-4.52, -4.43, 22.75], [-2.22, -2.27, 22.47], [-6.74, -6.75, 6.94], [-4.49, -0.0, 6.77], [-8.99, -8.99, 9.98], [-6.74, -6.74, 10.03], [-6.75, -6.75, 13.18], [-4.5, -0.0, 13.18], [-4.5, -0.0, 16.36], [-6.75, -6.75, 16.36], [-6.71, -6.79, 19.61], [-9.03, -8.96, 19.52], [-9.03, -8.88, 22.69], [-6.65, -6.84, 22.77], [-11.24, -6.75, 6.94], [-8.99, -0.0, 6.77], [-13.48, -8.99, 9.98], [-11.24, -6.74, 10.03], [-11.24, -6.75, 13.18], [0.0, 0.0, 13.18], [0.0, 0.0, 16.36], [-11.24, -6.75, 16.36], [-11.27, -6.7, 19.6], [-8.95, -0.0, 19.51], [-8.95, -0.05, 22.78], [-11.32, -6.64, 22.74], [-6.14, -6.85, 43.63], [-11.83, -6.47, 43.63], [-6.74, -5.16, 42.59], [-6.74, -8.16, 42.83], [-7.68, -7.17, 41.86], [-10.3, -6.15, 41.86], [-8.12, -4.74, 41.15], [-9.85, -8.58, 41.15], [-8.98, -6.66, 40.33], [-4.49, -6.66, 40.3], [-9.81, -4.74, 39.44], [-8.15, -8.58, 39.44], [-10.41, -7.08, 38.82], [-7.57, -6.24, 38.82], [-6.73, -8.16, 37.95], [-6.74, -5.16, 37.95], [-12.08, -7.09, 37.08], [-5.88, -6.22, 37.08], [-8.13, -7.72, 36.46], [-9.84, -5.59, 36.46], [-4.49, -6.66, 35.59], [-8.98, -6.66, 35.59], [-9.82, -7.73, 34.71], [-8.15, -5.59, 34.71], [-5.9, -7.09, 34.11], [-12.07, -6.23, 34.11], [-6.73, -5.16, 33.23], [-6.74, -8.16, 33.23], [-7.59, -7.09, 32.36], [-10.38, -6.22, 32.36], [-8.13, -4.73, 31.74], [-9.84, -8.59, 31.74], [-8.98, -6.66, 30.87], [-4.49, -6.66, 30.87], [-9.8, -4.74, 29.97], [-8.17, -8.57, 29.97], [-10.42, -7.07, 29.34], [-7.55, -6.24, 29.33], [-6.74, -8.13, 28.5], [-6.72, -5.16, 28.48], [-12.1, -7.11, 27.56], [-5.87, -6.2, 27.55], [-8.06, -7.62, 26.92], [-9.91, -5.7, 26.91], [-9.01, -3.64, 26.26], [-8.99, -6.67, 25.91], [-9.44, -8.04, 25.05], [-8.55, -5.3, 25.04], [-6.14, -0.85, 43.63], [-2.83, -0.47, 43.63], [-11.23, -8.16, 42.59], [-6.74, -2.16, 42.83], [-7.68, -1.17, 41.86], [-1.3, -0.15, 41.86], [-12.61, -7.73, 41.15], [-9.85, -2.58, 41.15], [-8.98, -0.66, 40.33], [-4.49, -0.66, 40.3], [-5.32, -7.74, 39.44], [-8.15, -2.58, 39.44], [-1.41, -1.08, 38.82], [-7.57, -0.24, 38.82], [-6.73, -2.16, 37.95], [-11.23, -8.16, 37.95], [-3.09, -1.1, 37.08], [-5.88, -0.23, 37.08], [-8.13, -1.73, 36.46], [-5.34, -8.59, 36.46], [-4.49, -0.66, 35.59], [-8.98, -0.66, 35.59], [-9.82, -1.73, 34.71], [-12.65, -8.59, 34.71], [-5.9, -1.09, 34.11], [-3.07, -0.23, 34.11], [-11.23, -8.16, 33.23], [-6.74, -2.16, 33.23], [-7.59, -1.1, 32.36], [-1.39, -0.23, 32.36], [-12.63, -7.72, 31.74], [-9.84, -2.6, 31.74], [-8.98, -0.66, 30.87], [-4.49, -0.66, 30.87], [-5.31, -7.72, 29.97], [-8.16, -2.59, 29.97], [-1.4, -1.08, 29.37], [-7.58, -0.24, 29.35], [-6.74, -2.17, 28.52], [-11.26, -8.16, 28.49], [-3.08, -1.07, 27.68], [-5.89, -0.23, 27.62], [-8.07, -1.68, 26.98], [-5.39, -8.62, 26.99], [-4.48, -6.66, 26.13], [-9.03, -0.69, 26.07], [-9.7, -1.96, 25.3], [-12.97, -8.48, 25.1], [-10.64, -3.85, 43.63], [-7.33, -3.47, 43.63], [-2.24, -2.16, 42.59], [-11.23, -5.16, 42.83], [-3.18, -4.17, 41.86], [-5.8, -3.15, 41.86], [-3.62, -1.74, 41.15], [-5.35, -5.58, 41.15], [-4.49, -3.66, 40.33], [-8.98, -3.66, 40.3], [-5.32, -1.74, 39.44], [-3.66, -5.58, 39.44], [-5.91, -4.08, 38.82], [-3.07, -3.24, 38.82], [-11.23, -5.16, 37.95], [-2.24, -2.16, 37.95], [-7.59, -4.09, 37.08], [-10.38, -3.23, 37.08], [-3.63, -4.73, 36.46], [-5.34, -2.6, 36.46], [-8.98, -3.66, 35.59], [-4.49, -3.66, 35.59], [-5.32, -4.73, 34.71], [-3.65, -2.59, 34.71], [-10.4, -4.09, 34.11], [-7.57, -3.23, 34.11], [-2.24, -2.16, 33.23], [-11.23, -5.16, 33.23], [-3.09, -4.09, 32.36], [-5.88, -3.23, 32.36], [-3.63, -1.73, 31.74], [-5.34, -5.59, 31.74], [-4.49, -3.66, 30.87], [-8.98, -3.66, 30.87], [-5.31, -1.73, 29.97], [-3.67, -5.59, 29.96], [-5.9, -4.08, 29.35], [-3.08, -3.25, 29.37], [-11.23, -5.19, 28.5], [-2.24, -2.16, 28.55], [-7.59, -4.1, 27.61], [-10.39, -3.26, 27.67], [-3.58, -4.69, 26.98], [-5.41, -2.66, 26.97], [-4.46, -0.69, 26.28], [-4.44, -3.63, 26.05], [-4.98, -4.85, 25.08], [-3.77, -2.34, 25.3]], "relaxed_positions_A": [[-6.74, -2.25, 6.94], [-8.99, -4.5, 6.77], [-8.99, -4.49, 9.98], [-6.74, -2.25, 10.03], [-6.75, -2.25, 13.18], [-8.99, -4.5, 13.18], [-8.99, -4.5, 16.36], [-6.75, -2.25, 16.36], [-6.75, -2.24, 19.55], [-8.94, -4.52, 19.54], [-8.93, -4.6, 22.65], [-6.75, -2.23, 23.29], [-2.24, -2.25, 6.94], [-4.49, -4.5, 6.77], [-4.49, -4.49, 9.98], [-2.25, -2.25, 10.03], [-2.25, -2.25, 13.18], [-4.5, -4.5, 13.18], [-4.5, -4.5, 16.36], [-2.25, -2.25, 16.36], [-2.25, -2.25, 19.48], [-4.55, -4.48, 19.53], [-4.54, -4.41, 22.72], [-2.24, -2.25, 22.48], [-6.74, -6.75, 6.94], [-4.49, -0.0, 6.77], [-8.99, -8.99, 9.98], [-6.74, -6.74, 10.03], [-6.75, -6.75, 13.18], [-4.5, 0.0, 13.18], [-4.5, 0.0, 16.36], [-6.75, -6.75, 16.36], [-6.71, -6.79, 19.57], [-9.04, -8.96, 19.55], [-9.06, -8.85, 22.66], [-6.64, -6.86, 22.82], [-11.24, -6.75, 6.94], [-8.99, -0.0, 6.77], [-13.48, -8.99, 9.98], [-11.24, -6.74, 10.03], [-11.24, -6.75, 13.18], [0.0, 0.0, 13.18], [0.0, 0.0, 16.36], [-11.24, -6.75, 16.36], [-11.28, -6.69, 19.57], [-8.94, -0.01, 19.54], [-8.96, -0.05, 22.75], [-11.34, -6.59, 22.78], [-6.14, -6.86, 43.56], [-11.83, -6.48, 43.56], [-6.74, -5.17, 42.52], [-6.74, -8.17, 42.77], [-7.68, -7.18, 41.79], [-10.3, -6.16, 41.79], [-8.12, -4.74, 41.09], [-9.85, -8.59, 41.09], [-8.99, -6.67, 40.26], [-4.49, -6.67, 40.23], [-9.82, -4.75, 39.37], [-8.16, -8.58, 39.37], [-10.41, -7.08, 38.76], [-7.57, -6.25, 38.75], [-6.74, -8.16, 37.88], [-6.74, -5.17, 37.88], [-12.09, -7.1, 37.01], [-5.88, -6.23, 37.01], [-8.13, -7.73, 36.39], [-9.84, -5.6, 36.4], [-4.49, -6.67, 35.52], [-8.98, -6.67, 35.52], [-9.82, -7.74, 34.65], [-8.15, -5.6, 34.64], [-5.9, -7.1, 34.04], [-12.07, -6.24, 34.04], [-6.74, -5.17, 33.16], [-6.74, -8.17, 33.16], [-7.59, -7.1, 32.29], [-10.38, -6.23, 32.29], [-8.13, -4.73, 31.67], [-9.84, -8.6, 31.68], [-8.99, -6.67, 30.8], [-4.49, -6.67, 30.81], [-9.81, -4.76, 29.93], [-8.16, -8.57, 29.93], [-10.42, -7.09, 29.3], [-7.56, -6.24, 29.3], [-6.75, -8.14, 28.43], [-6.72, -5.16, 28.42], [-12.1, -7.12, 27.52], [-5.87, -6.21, 27.51], [-8.07, -7.63, 26.88], [-9.91, -5.71, 26.88], [-9.0, -3.62, 26.18], [-8.99, -6.67, 25.86], [-9.46, -8.05, 25.03], [-8.53, -5.3, 25.01], [-6.14, -0.86, 43.56], [-2.83, -0.48, 43.56], [-11.23, -8.17, 42.52], [-6.74, -2.17, 42.77], [-7.68, -1.18, 41.79], [-1.3, -0.16, 41.79], [-12.61, -7.74, 41.09], [-9.85, -2.59, 41.09], [-8.99, -0.67, 40.26], [-4.49, -0.67, 40.23], [-5.32, -7.75, 39.37], [-8.16, -2.59, 39.37], [-1.41, -1.09, 38.76], [-7.57, -0.25, 38.75], [-6.74, -2.17, 37.88], [-11.23, -8.17, 37.88], [-3.09, -1.1, 37.01], [-5.88, -0.24, 37.01], [-8.13, -1.74, 36.39], [-5.34, -8.6, 36.4], [-4.49, -0.67, 35.52], [-8.98, -0.67, 35.52], [-9.82, -1.74, 34.65], [-12.65, -8.6, 34.64], [-5.9, -1.1, 34.04], [-3.07, -0.24, 34.04], [-11.23, -8.16, 33.16], [-6.74, -2.17, 33.16], [-7.59, -1.1, 32.29], [-1.39, -0.24, 32.29], [-12.63, -7.73, 31.67], [-9.84, -2.6, 31.68], [-8.99, -0.67, 30.8], [-4.49, -0.67, 30.81], [-5.32, -7.74, 29.92], [-8.15, -2.59, 29.93], [-1.39, -1.1, 29.33], [-7.57, -0.24, 29.32], [-6.74, -2.17, 28.45], [-11.25, -8.17, 28.43], [-3.09, -1.06, 27.65], [-5.87, -0.26, 27.59], [-8.07, -1.67, 26.95], [-5.38, -8.61, 26.97], [-4.49, -6.67, 26.05], [-9.04, -0.69, 26.03], [-9.78, -1.94, 25.32], [-12.96, -8.49, 25.07], [-10.64, -3.86, 43.56], [-7.33, -3.48, 43.56], [-2.24, -2.17, 42.52], [-11.23, -5.17, 42.77], [-3.18, -4.18, 41.79], [-5.8, -3.16, 41.79], [-3.62, -1.75, 41.09], [-5.36, -5.59, 41.09], [-4.49, -3.67, 40.26], [-8.98, -3.67, 40.23], [-5.32, -1.75, 39.37], [-3.66, -5.59, 39.37], [-5.91, -4.09, 38.76], [-3.07, -3.25, 38.75], [-11.23, -5.17, 37.88], [-2.24, -2.17, 37.88], [-7.59, -4.1, 37.01], [-10.38, -3.23, 37.01], [-3.64, -4.73, 36.39], [-5.34, -2.6, 36.4], [-8.99, -3.67, 35.52], [-4.49, -3.67, 35.52], [-5.32, -4.74, 34.65], [-3.66, -2.6, 34.64], [-10.4, -4.1, 34.04], [-7.57, -3.24, 34.04], [-2.24, -2.17, 33.16], [-11.23, -5.17, 33.16], [-3.09, -4.1, 32.29], [-5.88, -3.23, 32.29], [-3.64, -1.74, 31.67], [-5.34, -5.6, 31.68], [-4.49, -3.67, 30.8], [-8.98, -3.67, 30.81], [-5.32, -1.75, 29.93], [-3.66, -5.59, 29.92], [-5.9, -4.1, 29.31], [-3.08, -3.25, 29.33], [-11.22, -5.2, 28.43], [-2.24, -2.17, 28.48], [-7.6, -4.09, 27.58], [-10.38, -3.28, 27.64], [-3.59, -4.72, 26.96], [-5.41, -2.68, 26.95], [-4.47, -0.71, 26.2], [-4.43, -3.65, 26.02], [-4.99, -4.85, 25.06], [-3.7, -2.38, 25.32]], "largest_force_eV_per_A": 0.076}, "run_times": ["structure search with the learned potential PET-MAD and D3 (192 atoms): 555 s on 16 vCPUs (AMD EPYC).", "r²SCAN+rVV10 potentials and edges of a bulk crystal in our DFT code, 2 runs (2 to 12 atoms): 4 to 7 s each on 16 vCPUs (AMD EPYC).", "HSE06 band edges of a bulk crystal in our DFT code, 2 runs (2 to 12 atoms): 4 to 29 s each on 16 vCPUs (AMD EPYC, Intel Xeon).", "r²SCAN+rVV10 relaxation of a slab in our DFT code, 3 runs (48 to 192 atoms): 53 to 903 s each on 16 vCPUs (Intel Xeon).", "r²SCAN+rVV10 single point of a slab in our DFT code (192 atoms): 307 s on 60 vCPUs (Intel Xeon).", "r²SCAN+rVV10 single point of a slab in our DFT code, 2 runs (48 to 144 atoms): 83 to 248 s each on 16 vCPUs (Intel Xeon)."]}